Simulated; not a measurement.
{"material": "I4/mmm SnF₄(001) on Pn-3m SiC₂N₄(100)", "family": "junctions of semiconductors and insulators", "design": {"substrate": "SiC2N4", "film": "SnF4", "fit": 1}, "method": "One abrupt interface between two stoichiometric slabs in vacuum, at 0 K, with the film strained to the substrate. Indices are on the axes of each space group's standard setting. Each crystal was relaxed beforehand in r²SCAN+rVV10 in VASP. The learned potential PET-MAD ranked its faces and endings, and with D3 chose the arrangement, and but for magnetic metals and some other magnets set the film's thinning and inner displacements and each slab's far face, which DFT holds as they are. r²SCAN+rVV10 in our DFT code (PAW, 480 eV, dipole correction) relaxed up to 6 Å on each side of the interface, and the same atoms of each slab alone, for up to three pairs of endings. The values are those of the pair with the highest work of separation less the cost of its two cuts, which is the potential's less what the bare slabs gain in DFT. Band edges are those of the unstrained bulk crystals in HSE06, plus any spin–orbit shift from r²SCAN in VASP, lined up by the atoms' potentials in each slab's middle, and followed to the interface along any field there.", "check_against_measurements": {"summary": "The valence offsets were compared with published measurements on 103 pairs, whatever face was measured, and the conduction offsets on 40, many of them derived from measured gaps. They were 0.91 and 0.93 eV off (root mean square). Half of the valence offsets were within 0.38 eV, but 19 missed by over 1 eV, and the worst by 3.9 eV. Sorted afterwards, those with a face that is said to be made neutral by a partly filled plane, or with a warning of a field, did no better than predicting no change, and those with a gap of over 6 eV were about 1.2 eV off. The work and the dipole are unchecked. About a fifth of the library was added after this comparison: most of its magnets, ordered alloys and semimetals, every crystal of over 24 atoms, and those with Pr, Nd or a noble gas.", "properties": {"valence offset": {"bar": "missed, with a mean error in a change of 0.92 eV, against a bar of 0.35 and 1.76 for predicting no change", "least_change_taken_as_resolved": "0.95 eV"}, "conduction offset": {"bar": "missed, with a mean error in a change of 0.70 eV, against a bar of 0.35 and 1.42 for predicting no change", "least_change_taken_as_resolved": "0.95 eV"}}}, "known_limit": "Our DFT code often warns that a k-mesh, which is shifted off Γ, lacks the crystal's symmetry. For 107 bulk crystals with that warning, the HSE06 gaps were within 0.1 eV of VASP's. Its effect on the slabs is untested.", "warnings": ["Nothing tests how far the two crystals would react in time, or whether this interface could be grown. Other faces, endings or oxygen contents can give very different values."], "caution": "Some of these results are doubtful; see the notes after them.", "substrate": {"formula": "SiC2N4", "space_group": "Pn-3m", "lattice_lengths_A": [6.639, 6.639, 6.639], "face": "(100)", "cells_in_the_ending": 1, "outer_planes_before_relaxing": "N, C at 0.7 Å, N at 1.4 Å, Si at 2.4 Å (the cut goes through a plane of N₂, and leaves it partly filled, with N)", "on_the_relaxed_bare_face": "each element's outermost atom lies at a depth of 0.0 Å for N, 0.0 Å for C and 0.8 Å for Si", "hse06_gap_eV": 5.56, "r2scan_rvv10_gap_without_spin_orbit_coupling_eV": 4.79, "spin_orbit_coupling_included": false, "bare_ionisation_energy_eV": 7.43, "bare_electron_affinity_eV": 1.87}, "film": {"formula": "SnF4", "space_group": "I4/mmm", "lattice_lengths_A": [4.065, 4.065, 7.606], "face": "(001)", "cells_in_the_ending": 1, "outer_planes_before_relaxing": "F, SnF₂ at 1.9 Å", "on_the_relaxed_bare_face": "each element's outermost atom lies at a depth of 0.0 Å for F and 1.9 Å for Sn", "note": "The lattice lengths are the unstrained crystal's, and the bare levels the strained film's.", "hse06_gap_eV": 5.54, "r2scan_rvv10_gap_without_spin_orbit_coupling_eV": 4.07, "spin_orbit_coupling_included": true, "bare_ionisation_energy_eV": 12.21, "bare_electron_affinity_eV": 6.67}, "fit": "5 cells of SnF₄(001) on 2 of SiC₂N₄(100), with [2-10] along [011], in 88.2 Å² and 209 atoms; the film is strained by +3.3% and +3.3% in the plane and −0.6% along its normal", "values": {"valence_offset_eV": -3.51, "conduction_offset_eV": -3.53, "work_of_separation_J_per_m2": 0.52, "shortest_distance_across_A": 1.57, "interface_dipole_eV": 1.28, "alignment": "staggered (type II), with the lower conduction edge in SnF₄ and the higher valence edge in SiC₂N₄"}, "standard_errors": {"valence_offset_eV": 0.07, "conduction_offset_eV": 0.07, "interface_dipole_eV": 0.07}, "definitions": {"valence_offset_eV": "The film's valence edge less the substrate's.", "conduction_offset_eV": "The film's conduction edge less the substrate's.", "work_of_separation_J_per_m2": "The energy to part the interface into two relaxed slabs, with the film still strained.", "shortest_distance_across_A": "The shortest distance between an atom of the substrate and one of the film.", "interface_dipole_eV": "How far joining raises the film's levels against the substrate's, from where a common vacuum level puts them.", "standard_errors": "Rough allowances for tied endings, a field in a slab, charge in r²SCAN's bands or a semimetal's gap on the k-mesh. They aren't statistical, and leave out the method's own error."}, "search": ["the learned potential PET-MAD, with D3's dispersion, relaxed 32 placings, and has a work of separation of 0.53 J/m² for this one", "SiC₂N₄ ends, before relaxing and in one cell of its face, in N, C at 0.7 Å, N at 1.4 Å, Si at 2.4 Å (the cut goes through a plane of N₂, and leaves it partly filled, with N)", "SnF₄ ends, before relaxing and in one cell of its face, in F, SnF₂ at 1.9 Å"], "other_endings": [], "bonding": "shortest distance across 1.57 Å (F–Si, the film's atom first); contacts within 1.17 times their covalent radii and 0.7 Å of both atoms' shortest: F–Si 2.3 per nm² at 1.57–1.58 Å, Sn–N 2.3 per nm² at 1.99 Å", "structure": {"cell_A": [[6.639, 6.639, 0.0], [-6.639, 6.639, 0.0], [0.0, 0.0, 51.84]], "symbols": "N C N Si N N C C N N Si N N C C N N Si N N C C N N Si N N C C N N Si N N C C N N Si N C N N C N Si N N C C N N Si N N C C N N Si N N C C N N Si N N C C N N Si N N C C N N Si N C N F Sn F F F F Sn F F F F Sn F F F F Sn F F F F Sn F F F F Sn F F F F Sn F F F F Sn F F F F Sn F F F F Sn F F F F Sn F F F F Sn F F F F Sn F F F F Sn F F F F Sn F F F F Sn F F F F Sn F F F F Sn F F F F Sn F F F F Sn F F F F Sn F F F F Sn F F F F Sn F F F F Sn F F F F Sn F F F", "substrate_atoms": 84, "positions_from_the_learned_potential_A": [[-0.39, 6.99, 6.76], [-0.68, 7.79, 7.57], [-0.92, 8.73, 8.44], [-2.16, 9.02, 9.39], [-3.49, 8.05, 9.62], [-2.28, 10.46, 10.25], [-4.54, 7.9, 10.22], [-1.53, 11.42, 10.4], [1.06, 1.09, 10.77], [5.75, 5.76, 10.58], [-6.58, 6.68, 11.65], [-0.97, 7.61, 12.58], [0.97, 5.67, 12.58], [-1.66, 8.3, 13.27], [1.66, 4.98, 13.27], [-2.35, 8.99, 13.97], [2.35, 4.29, 13.97], [3.32, 3.32, 14.93], [2.35, 2.35, 15.9], [4.29, 4.29, 15.9], [1.66, 1.66, 16.59], [4.98, 4.98, 16.59], [0.97, 0.97, 17.29], [5.67, 5.67, 17.29], [0.0, 0.0, 18.25], [-0.97, 7.61, 19.22], [0.97, 5.67, 19.22], [-1.66, 8.3, 19.91], [1.66, 4.98, 19.91], [-2.35, 8.99, 20.61], [2.35, 4.29, 20.61], [3.27, 3.28, 21.58], [2.22, 2.23, 22.33], [-2.48, 10.75, 22.74], [1.29, 1.6, 22.71], [-1.41, 11.19, 23.06], [0.31, 0.97, 23.05], [-0.34, 11.62, 23.39], [0.16, 13.03, 24.22], [0.23, 4.33, 24.61], [0.44, 3.37, 25.3], [0.73, 2.32, 25.87], [6.25, 6.99, 6.76], [-0.68, 1.15, 7.57], [-0.92, 2.09, 8.44], [-2.16, 2.38, 9.39], [3.15, 8.05, 9.62], [-2.28, 3.82, 10.25], [2.1, 7.9, 10.22], [-1.53, 4.78, 10.4], [1.06, 7.73, 10.77], [-0.89, 5.76, 10.58], [0.05, 6.68, 11.65], [5.67, 7.61, 12.58], [-5.67, 5.67, 12.58], [-1.66, 1.66, 13.27], [-4.98, 4.98, 13.27], [-2.35, 2.35, 13.97], [-4.29, 4.29, 13.97], [-3.32, 3.32, 14.93], [2.35, 8.99, 15.9], [-2.35, 4.29, 15.9], [1.66, 8.3, 16.59], [-1.66, 4.98, 16.59], [0.97, 7.61, 17.29], [-0.97, 5.67, 17.29], [0.0, 6.64, 18.25], [5.67, 7.61, 19.22], [-5.67, 5.67, 19.22], [-1.66, 1.66, 19.91], [-4.98, 4.98, 19.91], [-2.35, 2.35, 20.61], [-4.29, 4.29, 20.61], [3.09, 9.73, 21.54], [2.01, 8.57, 22.11], [-2.85, 3.89, 22.85], [1.64, 7.52, 22.58], [-2.1, 4.84, 22.92], [1.3, 6.45, 23.02], [-1.39, 5.81, 23.03], [0.02, 5.88, 23.99], [-5.01, 6.11, 25.02], [-3.98, 6.56, 25.46], [-2.89, 7.01, 25.78], [-0.88, 11.24, 45.08], [-0.88, 11.24, 43.21], [1.12, 10.58, 43.22], [-1.54, 9.25, 43.22], [1.78, 5.93, 41.32], [0.45, 8.59, 41.18], [0.45, 8.59, 39.29], [-1.54, 9.25, 39.29], [1.12, 10.58, 39.29], [0.45, 8.59, 37.4], [-0.87, 11.24, 37.4], [-0.87, 11.24, 35.51], [1.12, 10.58, 35.51], [-1.54, 9.25, 35.51], [1.78, 5.93, 33.62], [0.46, 8.59, 33.62], [0.45, 8.59, 31.73], [-1.54, 9.25, 31.73], [1.12, 10.58, 31.73], [0.45, 8.6, 29.84], [-0.91, 11.2, 29.75], [-0.93, 11.22, 27.87], [1.07, 10.57, 27.83], [-1.6, 9.19, 27.69], [2.01, 5.88, 26.03], [3.1, 9.91, 45.08], [3.11, 9.91, 43.21], [-1.54, 2.61, 43.22], [2.45, 7.92, 43.22], [-0.88, 11.24, 41.32], [4.44, 7.26, 41.18], [4.44, 7.26, 39.29], [2.45, 7.92, 39.29], [-1.54, 2.61, 39.29], [4.44, 7.26, 37.4], [3.11, 9.91, 37.4], [3.11, 9.91, 35.51], [-1.54, 2.61, 35.51], [2.45, 7.92, 35.51], [-0.87, 11.24, 33.62], [4.44, 7.26, 33.62], [4.44, 7.26, 31.73], [2.45, 7.92, 31.73], [-1.54, 2.61, 31.73], [4.4, 7.24, 29.84], [3.11, 9.88, 29.74], [3.07, 9.9, 27.86], [-1.6, 2.57, 27.72], [2.4, 7.93, 27.78], [-0.9, 11.06, 26.0], [-2.21, 7.26, 45.08], [-2.2, 7.26, 43.21], [-0.21, 6.59, 43.22], [-2.87, 5.27, 43.22], [0.45, 1.95, 41.32], [-0.87, 4.6, 41.18], [-0.87, 4.6, 39.29], [-2.87, 5.27, 39.29], [-0.21, 6.59, 39.29], [-0.87, 4.6, 37.4], [-2.2, 7.26, 37.4], [-2.2, 7.26, 35.51], [-0.21, 6.59, 35.51], [-2.87, 5.27, 35.51], [0.45, 1.95, 33.62], [-0.87, 4.6, 33.62], [-0.87, 4.6, 31.73], [-2.87, 5.27, 31.73], [-0.21, 6.59, 31.73], [-0.87, 4.6, 29.84], [-2.16, 7.28, 29.57], [-2.3, 7.23, 27.7], [-0.27, 6.57, 27.66], [-2.87, 5.18, 27.89], [5.63, 6.88, 25.2], [1.77, 5.93, 45.08], [1.78, 5.93, 43.21], [3.77, 5.27, 43.22], [1.12, 3.94, 43.22], [-2.2, 7.26, 41.32], [3.11, 3.28, 41.18], [3.11, 3.28, 39.29], [1.12, 3.94, 39.29], [3.77, 5.27, 39.29], [3.11, 3.27, 37.4], [1.78, 5.93, 37.4], [1.78, 5.93, 35.51], [3.77, 5.27, 35.51], [1.12, 3.94, 35.51], [-2.2, 7.26, 33.62], [3.11, 3.27, 33.62], [3.11, 3.28, 31.73], [1.12, 3.94, 31.73], [3.77, 5.27, 31.73], [3.1, 3.29, 29.84], [1.76, 6.06, 29.79], [1.75, 5.97, 27.91], [3.77, 5.27, 27.89], [1.07, 4.06, 27.95], [-0.24, 6.98, 25.09], [0.45, 1.95, 45.08], [0.45, 1.94, 43.21], [-4.2, 7.92, 43.22], [6.43, 6.59, 43.22], [3.11, 9.92, 41.32], [-4.86, 5.93, 41.18], [-4.86, 5.93, 39.29], [6.43, 6.59, 39.29], [-4.19, 7.92, 39.29], [-4.86, 5.93, 37.4], [0.46, 1.95, 37.4], [0.45, 1.95, 35.51], [-4.19, 7.92, 35.51], [6.43, 6.59, 35.51], [3.11, 9.91, 33.62], [-4.86, 5.93, 33.62], [-4.86, 5.93, 31.73], [6.43, 6.59, 31.73], [-4.19, 7.92, 31.73], [-4.88, 5.9, 29.84], [0.34, 1.93, 29.68], [0.41, 1.98, 27.81], [-4.3, 7.91, 27.95], [6.42, 6.59, 27.75], [3.04, 9.97, 25.97]], "relaxed_positions_A": [[-0.39, 6.99, 6.76], [-0.68, 7.79, 7.57], [-0.92, 8.73, 8.44], [-2.16, 9.02, 9.39], [-3.49, 8.05, 9.62], [-2.28, 10.46, 10.25], [-4.54, 7.9, 10.22], [-1.53, 11.42, 10.4], [1.06, 1.09, 10.77], [5.75, 5.76, 10.58], [-6.58, 6.68, 11.65], [-0.97, 7.61, 12.58], [0.97, 5.67, 12.58], [-1.66, 8.3, 13.27], [1.66, 4.98, 13.27], [-2.35, 8.99, 13.97], [2.35, 4.29, 13.97], [3.32, 3.32, 14.93], [2.35, 2.35, 15.9], [4.29, 4.29, 15.9], [1.66, 1.66, 16.59], [4.98, 4.98, 16.59], [0.97, 0.97, 17.29], [5.67, 5.67, 17.29], [0.0, 0.0, 18.25], [-0.97, 7.61, 19.22], [0.97, 5.67, 19.22], [-1.66, 8.3, 19.91], [1.66, 4.98, 19.91], [-2.35, 8.99, 20.61], [2.35, 4.29, 20.61], [3.35, 3.35, 21.57], [2.35, 2.45, 22.59], [-2.28, 10.92, 22.53], [1.44, 1.69, 22.77], [-1.21, 11.26, 22.96], [0.5, 0.96, 22.99], [-0.13, 11.6, 23.4], [0.29, 13.04, 24.18], [0.33, 4.37, 24.64], [0.44, 3.4, 25.33], [0.61, 2.33, 25.92], [6.25, 6.99, 6.76], [-0.68, 1.15, 7.57], [-0.92, 2.09, 8.44], [-2.16, 2.38, 9.39], [3.15, 8.05, 9.62], [-2.28, 3.82, 10.25], [2.1, 7.9, 10.22], [-1.53, 4.78, 10.4], [1.06, 7.73, 10.77], [-0.89, 5.76, 10.58], [0.05, 6.68, 11.65], [5.67, 7.61, 12.58], [-5.67, 5.67, 12.58], [-1.66, 1.66, 13.27], [-4.98, 4.98, 13.27], [-2.35, 2.35, 13.97], [-4.29, 4.29, 13.97], [-3.32, 3.32, 14.93], [2.35, 8.99, 15.9], [-2.35, 4.29, 15.9], [1.66, 8.3, 16.59], [-1.66, 4.98, 16.59], [0.97, 7.61, 17.29], [-0.97, 5.67, 17.29], [0.0, 6.64, 18.25], [5.67, 7.61, 19.22], [-5.67, 5.67, 19.22], [-1.66, 1.66, 19.91], [-4.98, 4.98, 19.91], [-2.35, 2.35, 20.61], [-4.29, 4.29, 20.61], [3.06, 9.69, 21.51], [1.94, 8.5, 21.94], [-2.95, 3.81, 22.89], [1.56, 7.48, 22.45], [-2.22, 4.76, 23.03], [1.17, 6.43, 22.91], [-1.52, 5.74, 23.18], [-0.02, 5.88, 23.97], [-4.92, 6.19, 25.07], [-3.9, 6.66, 25.52], [-2.81, 7.09, 25.89], [-0.95, 11.27, 45.07], [-0.95, 11.27, 43.2], [1.04, 10.6, 43.2], [-1.61, 9.28, 43.21], [1.71, 5.96, 41.31], [0.38, 8.61, 41.16], [0.38, 8.61, 39.28], [-1.61, 9.28, 39.28], [1.05, 10.6, 39.28], [0.38, 8.61, 37.39], [-0.94, 11.27, 37.39], [-0.95, 11.27, 35.5], [1.05, 10.6, 35.5], [-1.61, 9.28, 35.5], [1.71, 5.96, 33.61], [0.38, 8.61, 33.61], [0.38, 8.61, 31.72], [-1.61, 9.28, 31.72], [1.05, 10.6, 31.72], [0.38, 8.62, 29.84], [-0.91, 11.25, 29.8], [-0.94, 11.26, 27.92], [1.04, 10.61, 27.89], [-1.62, 9.23, 27.82], [2.02, 5.96, 26.1], [3.03, 9.94, 45.07], [3.04, 9.94, 43.2], [-1.61, 2.64, 43.2], [2.37, 7.95, 43.21], [-0.95, 11.27, 41.31], [4.37, 7.29, 41.16], [4.37, 7.29, 39.28], [2.38, 7.95, 39.28], [-1.61, 2.64, 39.28], [4.37, 7.28, 37.39], [3.04, 9.94, 37.39], [3.04, 9.94, 35.5], [-1.61, 2.64, 35.5], [2.38, 7.95, 35.5], [-0.94, 11.27, 33.61], [4.37, 7.28, 33.61], [4.37, 7.29, 31.72], [2.38, 7.95, 31.72], [-1.61, 2.64, 31.72], [4.37, 7.27, 29.83], [3.02, 9.88, 29.81], [3.02, 9.94, 27.93], [-1.65, 2.61, 27.83], [2.34, 7.98, 27.88], [-0.94, 11.1, 26.06], [-2.28, 7.28, 45.07], [-2.28, 7.28, 43.2], [-0.28, 6.62, 43.2], [-2.94, 5.29, 43.21], [0.38, 1.97, 41.31], [-0.94, 4.63, 41.16], [-0.95, 4.63, 39.28], [-2.94, 5.29, 39.28], [-0.28, 6.62, 39.28], [-0.94, 4.63, 37.39], [-2.27, 7.28, 37.39], [-2.27, 7.29, 35.5], [-0.28, 6.62, 35.5], [-2.94, 5.29, 35.5], [0.38, 1.97, 33.61], [-0.94, 4.63, 33.61], [-0.95, 4.63, 31.72], [-2.94, 5.29, 31.72], [-0.28, 6.62, 31.72], [-0.94, 4.63, 29.84], [-2.21, 7.28, 29.69], [-2.32, 7.27, 27.82], [-0.29, 6.62, 27.77], [-2.92, 5.22, 27.97], [5.72, 6.86, 25.07], [1.7, 5.96, 45.07], [1.71, 5.95, 43.2], [3.7, 5.29, 43.2], [1.05, 3.96, 43.21], [-2.27, 7.29, 41.31], [3.04, 3.3, 41.16], [3.04, 3.3, 39.28], [1.05, 3.97, 39.28], [3.7, 5.29, 39.28], [3.04, 3.3, 37.39], [1.71, 5.96, 37.39], [1.71, 5.96, 35.5], [3.7, 5.29, 35.5], [1.05, 3.97, 35.5], [-2.27, 7.28, 33.61], [3.04, 3.3, 33.61], [3.04, 3.3, 31.72], [1.05, 3.97, 31.72], [3.7, 5.29, 31.72], [3.05, 3.32, 29.84], [1.71, 6.06, 29.84], [1.73, 6.0, 27.96], [3.75, 5.3, 27.96], [1.04, 4.09, 28.01], [-0.18, 6.99, 25.09], [0.38, 1.97, 45.07], [0.38, 1.97, 43.2], [-4.27, 7.95, 43.2], [6.36, 6.62, 43.21], [3.04, 9.94, 41.31], [-4.93, 5.96, 41.16], [-4.93, 5.96, 39.28], [6.36, 6.62, 39.28], [-4.26, 7.95, 39.28], [-4.93, 5.96, 37.39], [0.38, 1.97, 37.39], [0.38, 1.97, 35.5], [-4.26, 7.95, 35.5], [6.36, 6.62, 35.5], [3.04, 9.94, 33.61], [-4.93, 5.96, 33.61], [-4.93, 5.96, 31.72], [6.36, 6.62, 31.72], [-4.26, 7.95, 31.72], [-4.93, 5.94, 29.84], [0.28, 1.98, 29.74], [0.37, 2.02, 27.86], [-4.34, 7.98, 28.04], [6.39, 6.63, 27.79], [3.03, 9.98, 26.05]], "largest_force_eV_per_A": 0.061}, "notes_on_the_results": {"warnings": ["The slab of SiC₂N₄ carries a field, by which its levels are put 0.46 eV higher at the interface than in its middle. The values are less sure for that.", "SiC₂N₄'s bare levels, and so the dipole, are those of its partly filled plane, and may be far from a real surface's. So may the line-up, where the crystals hardly bond.", "In the slab of SnF₄, the elements' potentials have shifted from the bulk's by amounts that differ by 0.33 eV, and their mean places its edges.", "The joined cell has rearranged, moving an atom of N in SiC₂N₄ by 3.4 Å and an atom of F in SnF₄ by 2.4 Å, and another search could end elsewhere.", "The crystals have begun to react or mix, and the values include that. These atoms have lost at least half of their shortest bonds to their own crystal, and are bonded to the other: 2 F of SnF₄ (from Sn to Si).", "Alone, the slab of SiC₂N₄ has rearranged, moving an atom of N by 3.6 Å, much as in the joined cell. Its bare levels are that slab's, and the work is measured against it.", "In the joined cell, through much of the slab of SiC₂N₄, some distances between neighbours have changed by about 1.0 Å beyond any strain, so it may no longer have the structure that is named."]}, "run_times": ["structure search with the learned potential PET-MAD and D3 (209 atoms): 879 s on 16 vCPUs (AMD EPYC).", "r²SCAN+rVV10 potentials and edges of a bulk crystal in our DFT code, 2 runs (5 to 14 atoms): 5 s each on 16 vCPUs (AMD EPYC).", "HSE06 band edges of a bulk crystal in our DFT code, 2 runs (5 to 14 atoms): 6 to 7 s each on 16 vCPUs (AMD EPYC).", "r²SCAN+rVV10 relaxation of a slab in our DFT code, 3 runs (84 to 209 atoms): 47 to 685 s each on 16 vCPUs (Intel Xeon).", "r²SCAN+rVV10 single point of a slab in our DFT code, 3 runs (84 to 209 atoms): 33 to 175 s each on 16 vCPUs (Intel Xeon)."]}